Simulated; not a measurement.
{"series": "Adsorption of compounds of W on bare bixbyite In₂O₃(111)", "what_changes": "the ligands", "about": "These values are gathered from the members' own records, and the series may have further members that aren't given here. A pair of members is compared in the methods that have both. The methods disagree on it if two put it in opposite orders, each by more than any stated margin, and it's otherwise too close to tell if one is within that margin. Signs are counted likewise. A percentage is null where the mean size is within the margin. Agreement between methods doesn't show that they're right.", "quantities": [{"quantity": "adsorption energy, in eV", "methods_and_checks": ["Plane-wave PAW DFT, with one adsorbate in a periodic slab's cell. A learned potential proposed the poses, r²SCAN+rVV10 relaxed the best, and the other functionals took its lowest structure, which they relaxed again on metals and left as it was elsewhere, so another form may be lower in them. Each value is for the lowest structure found in which the adsorbate stays whole, counted from the clean slab and the free adsorbate, and is negative for binding. A member that reacted in every start, or in effect in its lowest structure, is missing. Reactions weren't searched for and no barrier was calculated, so a member with no remark on a lower product may be only metastable too. Members can also differ in their cell, as each one's coverage shows, and unlike surfaces in their slab's thickness and in how fully they're ended."], "members": [{"member": "WCl5", "note": "0.6 per nm²; W bonded to the surface's O at 1.82 Å; the search also met a lower product of a reaction, at -3.41 eV in r²SCAN+rVV10; its class is unchecked against measurements; its own record has a doubt", "r²SCAN+rVV10": -3.23, "rev-vdW-DF2": -2.71, "RPBE-D3": -2.55, "HSE06-D3": -3.52}, {"member": "WF6", "note": "0.6 per nm²; W bonded to the surface's O at 1.86 Å; the search also met a lower product of a reaction, at -3.32 eV in r²SCAN+rVV10; its class is unchecked against measurements", "r²SCAN+rVV10": -2.04, "rev-vdW-DF2": -1.34, "RPBE-D3": -0.97, "HSE06-D3": -2.01, "ωB97M-V": -2.13}, {"member": "W(CO)6", "note": "0.6 per nm²; C bonded to the surface's O at 1.33 Å, with 1 In–O bond of the slab opened; its class is unchecked against measurements; its own record has a doubt", "r²SCAN+rVV10": -1.14, "rev-vdW-DF2": -0.66, "RPBE-D3": -0.37, "HSE06-D3": -1.29}, {"member": "W(NtBu)2(NMe2)2", "note": "0.6 per nm²; W bonded to the surface's O at 2.21 Å; its class is unchecked against measurements", "r²SCAN+rVV10": -2.73, "rev-vdW-DF2": -2.07, "RPBE-D3": -1.9, "HSE06-D3": -2.73, "ωB97M-V": -2.87}], "agreement": {"margin": 0.05, "all methods": {"on_each_member's_sign": {"agree": 4, "disagree": 0}, "on_each_pair's_order": {"agree": 6, "disagree": 0}}, "rev-vdW-DF2 against r²SCAN+rVV10": {"on_each_member's_sign": {"agree": 4, "disagree": 0}, "on_each_pair's_order": {"agree": 6, "disagree": 0}, "mean_difference": 0.59, "mean_absolute_difference_as_percent_of_the_mean_size": 25.8, "mean_absolute_difference_in_changes_between_members_as_percent_of_their_mean_size": 11.5}, "RPBE-D3 against r²SCAN+rVV10": {"on_each_member's_sign": {"agree": 4, "disagree": 0}, "on_each_pair's_order": {"agree": 6, "disagree": 0}, "mean_difference": 0.838, "mean_absolute_difference_as_percent_of_the_mean_size": 36.7, "mean_absolute_difference_in_changes_between_members_as_percent_of_their_mean_size": 17.7}, "HSE06-D3 against r²SCAN+rVV10": {"on_each_member's_sign": {"agree": 4, "disagree": 0}, "on_each_pair's_order": {"agree": 6, "disagree": 0}, "mean_difference": -0.102, "mean_absolute_difference_as_percent_of_the_mean_size": 5.1, "mean_absolute_difference_in_changes_between_members_as_percent_of_their_mean_size": 15.9}, "ωB97M-V against r²SCAN+rVV10": {"on_each_member's_sign": {"agree": 2, "disagree": 0}, "on_each_pair's_order": {"agree": 1, "disagree": 0}, "mean_difference": -0.115, "mean_absolute_difference_as_percent_of_the_mean_size": 4.8, "mean_absolute_difference_in_changes_between_members_as_percent_of_their_mean_size": 7.2}}}]}